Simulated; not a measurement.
{"formula": "Cu2F5", "space_group": "P-1", "property": "orbital make-up of the electronic states", "method": {"name": "r²SCAN, with Löwdin's projections of the states", "program": "our DFT code", "known_error": "In our tests on 61 crystals, our DFT code and VASP agreed within 0.05 eV on a centre and 1 point on a share nine times in ten, but another choice of orbitals often changes a share by 10 to 60% of itself, and typically moves a centre by 0.1 eV, or by 0.3 for an early metal's d and 0.7 for a metal's p."}, "notes": ["Our DFT code projects the states on free atoms' orbitals, made orthogonal by Löwdin's method, and our own script averages over energy, so counts and shares are approximate.", "A shell's centre is the mean energy of the middle 80% of its filled states, over all its element's atoms, and its marks are the means around their 10% and 90% points. Its count includes its share of the bonds, so a formally empty shell has one too.", "What a shell has below the lowest energy that is counted, as in the 2s bands of N, O and F, is left out, so its count can be short.", "Energies are from the valence-band top, and states are counted down to −12 eV. A shell may have gaps between its marks, so its centre is a mean and needn't be a level. Weight in a distant band can pull a mark far out, and the centre too.", "The shares of the highest filled and the lowest empty state are means over any states that are degenerate with them. Those within 0.3 eV can differ, since a flatter band nearby can outweigh that state.", "The rest of the states lies in shells that aren't named, such as most elements' outer s, or in no orbital, as between the atoms. Most metals' empty p shells aren't projected on, so their neighbours' counts and shares take in part of that weight.", "The remaining notes are on the crystal's structure and ground state.", "r²SCAN can choose the wrong magnetic order, or give one to a crystal that really has none."], "caution": "The crystal's structure or ground state is in some doubt; see the notes after the results.", "structure": {"cell": {"a": 5.121, "b": 6.969, "c": 9.846, "alpha": 88.65, "beta": 89.16, "gamma": 69.22}, "sites": [["Cu", "1a", 0, 0, 0], ["Cu", "1b", 0, 0, 0.5], ["Cu", "1e", 0.5, 0.5, 0], ["Cu", "1h", 0.5, 0.5, 0.5], ["Cu", "2i", 0.1146, 0.3217, 0.2578], ["Cu", "2i", 0.3682, 0.1756, 0.7482], ["F", "2i", 0.0659, 0.1184, 0.6487], ["F", "2i", -0.0254, 0.1643, 0.1487], ["F", "2i", 0.0976, 0.743, 0.5927], ["F", "2i", 0.2041, 0.4521, 0.7965], ["F", "2i", 0.2669, 0.0904, 0.9149], ["F", "2i", 0.2505, 0.477, 0.3697], ["F", "2i", 0.2994, 0.7621, 0.0795], ["F", "2i", 0.3138, 0.3759, 0.1088], ["F", "2i", 0.4962, 0.2596, 0.5857], ["F", "2i", 0.4137, 0.0886, 0.3058]], "relaxed_in": "r²SCAN", "starting_structure": "a guess, made by putting other elements into another crystal's structure, and relaxing or resizing it with learned potentials"}, "values": {"filled_shells": {"Cu 3d": {"electrons_per_atom": 8.9, "centre_eV": -3.0, "lower_mark_eV": -5.9, "upper_mark_eV": -1.0}, "F 2p": {"electrons_per_atom": 5.6, "centre_eV": -3.62, "lower_mark_eV": -6.1, "upper_mark_eV": -1.5}}, "shares_within_0.3_eV_of_the_valence_band_top_percent": {"Cu 3d": 72, "F 2p": 24, "the rest": 4}, "shares_within_0.3_eV_of_the_conduction_band_bottom_percent": {"Cu 3d": 61, "F 2p": 35, "the rest": 3}, "shares_of_the_highest_filled_state_percent": {"Cu 3d": 69, "F 2p": 28, "the rest": 3}, "shares_of_the_lowest_empty_state_percent": {"Cu 3d": 62, "F 2p": 34, "the rest": 4}}, "ground_state": {"method": "r²SCAN", "program": "our DFT code", "energy_above_hull_meV_per_atom": 17, "magnetic_order": "antiferromagnetic"}, "notes_on_the_results": {"notes": ["The remaining notes are on the crystal's structure and ground state.", "The crystal's relaxation moved far from the starting structure.", "Started from a learned potential's guess instead, DFT relaxes the crystal into another form, with space group P-1 and 12.11 Å³ per atom, which is 14 meV per atom lower, and which the energy above the hull doesn't count.", "Without a U, the gap in r²SCAN of a compound with moments on an open d shell can be several times too narrow."]}, "run_times": {"this_property": ["Our DFT code, r²SCAN single point with density of states (56 atoms, 45 k-points, 324-point k-mesh for the density of states, spin-polarised): 13 min on 16 vCPUs (AMD EPYC)."]}}